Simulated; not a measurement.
{"formula": "Ra5HO4", "space_group": "C2/m", "property": "orbital make-up of the electronic states", "method": {"name": "r²SCAN, with Löwdin's projections of the states", "program": "our DFT code", "known_error": "In our tests on 61 crystals, our DFT code and VASP agreed within 0.05 eV on a centre and 1 point on a share nine times in ten, but another choice of orbitals often changes a share by 10 to 60% of itself, and typically moves a centre by 0.1 eV, or by 0.3 for an early metal's d and 0.7 for a metal's p."}, "notes": ["Our DFT code projects the states on free atoms' orbitals, made orthogonal by Löwdin's method, and our own script averages over energy, so counts and shares are approximate.", "A shell's centre is the mean energy of the middle 80% of its filled states, over all its element's atoms, and its marks are the means around their 10% and 90% points. Its count includes its share of the bonds, so a formally empty shell has one too.", "What a shell has below the lowest energy that is counted, as in the 2s bands of N, O and F, is left out, so its count can be short.", "Energies are from the Fermi level, and states are counted down to −12 eV. A shell may have gaps between its marks, so its centre is a mean and needn't be a level. Weight in a distant band can pull a mark far out, and the centre too.", "Densities of states are of both spins, and are converged to about 5%, except beside narrow peaks and in dips. Those at the Fermi level are averaged over about 0.1 eV, so beside a steep edge they take in its tail.", "The rest of the states lies in shells that aren't named, such as most elements' outer s, or in no orbital, as between the atoms. Most metals' empty p shells aren't projected on, so their neighbours' counts and shares take in part of that weight.", "The empty d shell of Ra is projected on for the shares, and not for the counts.", "The d shell of Ra is wide enough to take in part of the neighbours' states, so its weight at the Fermi level can be too high.", "The values leave out spin–orbit coupling.", "The remaining notes are on the crystal's structure and ground state.", "Nearly all the compounds of Ra from which the hull is built are copies of like elements' compounds, so a missing competing phase is likelier than usual."], "values": {"filled_shells": {"O 2p": {"electrons_per_atom": 5.3, "centre_eV": -4.0, "lower_mark_eV": -4.6, "upper_mark_eV": -3.4}, "H 1s": {"electrons_per_atom": 1.6, "centre_eV": -4.79, "lower_mark_eV": -5.2, "upper_mark_eV": -3.6}}, "states_at_the_fermi_level_per_eV_per_atom": 0.26, "mean_states_per_eV_per_atom_in_ranges_from_the_fermi_level": {"−1.5 to 0 eV": 0.067, "−0.3 to 0 eV": 0.21, "0 to 0.3 eV": 0.39, "0 to 1.5 eV": 0.56}, "shares_at_the_fermi_level_percent": {"Ra 6d": 93, "O 2p": 2, "the rest": 5}, "states_at_the_fermi_level_per_eV_per_atom_of_its_element": {"Ra 6d": 0.49, "O 2p": 0.013, "H 1s": 0.003}}, "structure": {"cell": {"a": 13.513, "b": 4.038, "c": 10.001, "beta": 119.83}, "sites": [["Ra", "2a", 0, 0, 0], ["Ra", "4i", 0.2053, 0, 0.8094], ["Ra", "4i", 0.3953, 0, 0.6104], ["O", "4i", 0.1989, 0, 0.3065], ["O", "4i", 0.3965, 0, 0.0978], ["H", "2c", 0, 0, 0.5]], "relaxed_in": "r²SCAN", "starting_structure": "a guess, made by putting other elements into another crystal's structure, with its cell estimated from like compounds, by learned potentials and a fit to DFT's volumes"}, "ground_state": {"method": "r²SCAN", "program": "our DFT code", "energy_above_hull_meV_per_atom": 60, "magnetic_order": "none"}, "notes_on_the_results": {"notes": ["Within 1.5 eV of the Fermi level the density of states, per eV and atom and averaged over about 0.1 eV, is highest (0.68) at +0.70 eV. Unaveraged, it is under 0.002, as in a gap or a very light band, from about −3.08 to −0.68 eV."]}, "run_times": {"this_property": ["Our DFT code, r²SCAN single point with density of states, 2 runs (10 atoms, 10×10×10 k-mesh, 18×18×18 k-mesh for the density of states): 3.5 to 5.0 min each on 16 vCPUs (Intel Xeon).", "Of these, the runs added for the analysis of the shells (methods run: r²SCAN) used 55 vCPU-minutes.", "Of these, the runs added for the analysis of the Fermi level (methods run: r²SCAN) used 80 vCPU-minutes.", "A calculation may also rest on runs that weren't added for it."]}}